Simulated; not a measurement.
{"property": "segregation of a dopant, solute or vacancy to a planar fault", "host": "BAs", "host_structure": "zinc-blende", "fault": "coherent twin boundary on (1 1 1)", "guest": "interstitial Na, at a charge of +1", "series": ["Interstitials at the coherent twin boundary on (1 1 1) in zinc-blende BAs"], "definition": "A segregation energy is that of the cell with the guest at a site, less that with it at the reference, 5.2 Å from the fault's middle. A negative one means that the fault binds the guest. The twin is a rotated one, which keeps the crystal's polarity. The cell has a uniform background of opposite charge, and no free carriers. The record is for this charge alone, which needn't be the stable one. The fault is polar: in r²SCAN an electron's potential energy steps by −0.027 eV across it, as the height rises towards the cation face. So a positive guest lies 0.027 eV higher anywhere above the fault, until free carriers screen the step. Its energies are shifted to count from the crystal on the other side, with the repeated cell's own field taken out. Every method takes r²SCAN's step, so they agree more than they otherwise would.", "method": "r²SCAN, with plane waves and PAW, in a fixed periodic cell of 288 sites, in which the faults lie 17 Å apart and the guest 11.7 Å from its images. The learned potential PET-MAD, which knows no charge, relaxed 35 starts, in the empty spheres and bonds near the fault and far from it. r²SCAN relaxed every atom from 17 starts, among them the potential's lowest forms, shaken and without symmetry. The plane waves faded out smoothly about a cutoff of 390 eV, with Gaussian smearing of 0.01 eV, and energies are taken to zero width. The k-mesh was 2×2×1, shifted off Γ. The DFT code's search for lower electronic states ran on each final structure, and included magnetic ones. HSE06 and PBEsol repeated the main sites as single points on r²SCAN's structures, at 300 and 300 eV. The structures were scaled by 0.997 for PBEsol, which brings the pure host to that functional's own volume. There is no spin–orbit coupling, and no vibration or temperature. Neighbours are listed out to 2.53 Å, or to 1.22 times the nearest one's distance if that is more.", "known_errors": "No segregation energy has been checked against a measurement. Wider or longer cells moved ten guests' energies by 0.003 eV (3%) on average, and at most by 0.019. A search with about three times the starts, and harder shakes, changed one of 32 cases drawn at random by over 0.01 eV: an interstitial H, by 0.08. None of those guests had a lone pair.", "segregation_energy_on_the_lowest_site_found_in_the_fault's_own_layers_eV": {"r2SCAN": -0.699, "HSE06": -0.679, "PBEsol": -0.679}, "agreement": "The methods agree on the sign. They span 0.02, or 3% of their mean size.", "sites": [{"height_ang": -0.08, "segregation_energy_eV": {"r2SCAN": -0.699, "HSE06": -0.679, "PBEsol": -0.679}, "r2SCAN": {"neighbours_ang": "3 B at 2.273, 3 As at 2.399, 3 As at 2.627, 3 B at 2.701", "bader_charge_e": 0.78, "gap_on_a_mesh_that_misses_the_band_edges_eV": 1.39}}, {"height_ang": 2.43, "segregation_energy_eV": {"r2SCAN": 0.015}, "r2SCAN": {"neighbours_ang": "4 B at 2.192, 6 As at 2.503", "bader_charge_e": 0.76, "gap_on_a_mesh_that_misses_the_band_edges_eV": 1.39}}, {"height_ang": -2.43, "segregation_energy_eV": {"r2SCAN": 0.955}, "r2SCAN": {"neighbours_ang": "4 As at 2.271, 6 B at 2.459", "bader_charge_e": 0.76, "gap_on_a_mesh_that_misses_the_band_edges_eV": 1.38}}, {"height_ang": -3.11, "segregation_energy_eV": {"r2SCAN": 0.0}, "r2SCAN": {"neighbours_ang": "4 B at 2.192, 3 As at 2.499, 3 As at 2.505", "bader_charge_e": 0.76, "gap_on_a_mesh_that_misses_the_band_edges_eV": 1.4}}, {"height_ang": 3.11, "segregation_energy_eV": {"r2SCAN": 0.975}, "r2SCAN": {"neighbours_ang": "4 As at 2.272, 3 B at 2.451, 3 B at 2.465", "bader_charge_e": 0.76, "gap_on_a_mesh_that_misses_the_band_edges_eV": 1.39}}, {"height_ang": 5.2, "role": "the reference", "stands_at_eV": 0.027, "r2SCAN": {"neighbours_ang": "4 B at 2.192, 6 As at 2.502", "bader_charge_e": 0.76, "gap_on_a_mesh_that_misses_the_band_edges_eV": 1.4}}, {"height_ang": -5.87, "segregation_energy_eV": {"r2SCAN": 0.0}, "r2SCAN": {"neighbours_ang": "4 B at 2.192, 3 As at 2.501, 3 As at 2.505", "bader_charge_e": 0.76, "gap_on_a_mesh_that_misses_the_band_edges_eV": 1.4}}, {"height_ang": 7.96, "segregation_energy_eV": {"r2SCAN": 0.027}, "r2SCAN": {"neighbours_ang": "4 B at 2.192, 6 As at 2.503", "bader_charge_e": 0.76, "gap_on_a_mesh_that_misses_the_band_edges_eV": 1.41}}, {"height_ang": -7.96, "segregation_energy_eV": {"r2SCAN": 0.961}, "r2SCAN": {"neighbours_ang": "4 As at 2.272, 3 B at 2.455, 3 B at 2.463", "bader_charge_e": 0.76, "gap_on_a_mesh_that_misses_the_band_edges_eV": 1.39}}], "clean_fault_r2SCAN": {"energy_mJ_per_m2": 15.8, "expansion_along_the_normal_ang": 0.021, "volume_for_each_site_ang3": 13.71}, "perfect_crystal_r2SCAN": {"space_group": "F-43m (216)", "unstrained_cell_to_which_the_indices_refer": {"a_ang": 4.785, "b_ang": 4.785, "c_ang": 4.785, "alpha": 90.0, "beta": 90.0, "gamma": 90.0}, "bulk_modulus_at_fixed_shape_and_sites_GPa": 141, "unstrained_gap_eV": 1.38}, "structures_r2SCAN": {"about": "The atoms are those nearest the guest, in Å from it, with z along the fault's normal.", "cell_ang": [[10.15, -5.86, 0.0], [0.0, 11.72, 0.0], [0.0, 0.0, 33.19]], "at_a_height_of_-0.08_ang": ["Na 0.000 0.000 0.000", "B -1.770 1.022 -0.993", "B 0.000 -2.044 -0.993", "B 1.771 1.022 -0.993", "As -1.802 1.040 1.195", "As 0.000 -2.080 1.195", "As 1.802 1.040 1.195", "As -1.739 -1.004 -1.694", "As 0.000 2.008 -1.694", "As 1.739 -1.004 -1.694", "B -1.709 -0.987 1.844", "B 0.000 1.973 1.844", "B 1.709 -0.987 1.844"], "at_the_reference": ["Na 0.000 0.000 0.000", "B 1.787 -1.032 -0.735", "B -1.787 -1.032 -0.735", "B 0.000 2.064 -0.735", "B 0.000 0.000 2.194", "As 1.768 -1.021 1.444", "As -1.768 -1.021 1.444", "As 0.000 2.042 1.444", "As 0.000 -2.039 -1.453", "As 1.766 1.020 -1.453", "As -1.766 1.020 -1.453"]}, "run_times": ["r²SCAN relaxation of the perfect crystal, in the DFT code (2 atoms): 7 s on 8 vCPUs (AMD EPYC).", "r²SCAN relaxation of a fault, with single points of it and of the perfect crystal, in the DFT code, 2 runs (24 to 52 atoms): 37 to 193 s each on 16 vCPUs (AMD EPYC).", "a search of a guest's sites and forms on the learned potential PET-MAD (288 atoms): 299 s on 16 vCPUs (AMD EPYC).", "r²SCAN runs of the wide cell without a guest, in the DFT code, 2 runs (288 atoms): 31 to 150 s each on 16 vCPUs (AMD EPYC).", "r²SCAN relaxation and single point of a guest at one site, in the DFT code, 17 runs (289 atoms): 412 to 1,315 s each on 16 vCPUs (AMD EPYC, Intel Xeon).", "HSE06 single points on r²SCAN's structures, in the DFT code (289 atoms): 48 s on one H100.", "PBEsol search for the perfect crystal's volume, in the DFT code (2 atoms): 7 s on 8 vCPUs (AMD EPYC).", "PBEsol single points on r²SCAN's structures, in the DFT code, 2 runs (289 atoms): 170 to 548 s each on 16 vCPUs (AMD EPYC, Intel Xeon)."]}